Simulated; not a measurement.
{"film": "amorphous In–Ga–Zn oxide (In:Ga:Zn = 3:1:2)", "defect": "a doubly ionised oxygen vacancy", "series": "Oxygen vacancies in whole cells of amorphous In–Ga–Zn oxides, from film to film", "method": "Plane-wave PAW DFT in our DFT code, at the one k-point (¼, ¼, ¼) and at the film's own fixed lattice. r²SCAN found the structures, with the middle of a smooth cutoff at 330 eV in the searches and then at 540 eV. HSE06, DD-PBE0 and HISS are single points at those structures, at 510 eV. DD-PBE0 has 1/ε∞ = 0.26 of exact exchange, by the film's calculated ε∞, and HISS is a double range-separated hybrid. An even number of electrons was relaxed without spin, and then tested for a lower magnetic state in r²SCAN, but not in the hybrids. \"HSE06, relaxed\" has each structure converged again in HSE06. The search alone was at the k-point (½, ½, ½). A site is named by the metals about its O in the perfect film. A vacancy's site is the O's place that is left over when all O are matched to those by the least movement. The vacancy was relaxed at every O, and again with each near O halfway into it. Further starts came from a learned potential, which relaxed nine hard shakes at every O, and annealed the 16 lowest sites for 16 ps at up to 900 K. The neutral vacancy was relaxed at every O and about the lowest ionised forms, with metals drawn together, but had no anneal of its own, which may raise the level. A neutral form counts only if it keeps its electrons, though one that gives them to the conduction band may lie lower. A minimum or a hop wasn't kept if its atoms that move over 0.5 Å (16 or more, for a neutral form) form a chain across the cell, and so join their own images. A glass can relax for good when it's disturbed. So at low or limiting minima the defect was undone and the film relaxed, and any gain of over 0.05 eV was added back there, and at each minimum that is nearer to that film than to the first. That test can miss a gain, so a low site may still owe some of its depth to one. It can also find a gain that a form hadn't taken, which puts that form too high. A vacancy's O was put back in its own place and in other holes, 24 of them for the lowest sites. Hops between those minima were then tried in rounds, the likeliest to carry the flow first, by nudged elastic bands, and each saddle was converged and relaxed down both sides. It gets the lesser of their gains, and lies no lower than either. A converged elastic band also joins its own ends, at its top, and a low one that failed to was run longer, with twice the images. A band can step over a narrow saddle or a gain, or pass through a minimum or a hop that spans the cell, and so may join its ends too low. A minimum's chain across the cell was counted from the first film. But once the search had ended, up to two refused minima of charge +2 were tested further, if they lay over 0.05 eV under the lowest and had no chain as counted from a film that had relaxed for good. Each was kept if it stayed that low after more tests for a gain, and also after allowing for its change against plain vacancies in a cell four times as large. A gain that those tests found was also added back at any kept minimum that is nearer to its film than to every earlier one. The long-range barrier is the top of the lowest way that was found from a site to its own periodic image, over the cell's lowest site, without the zero-point energy. The diffusivity D is that of one defect in equilibrium on the whole periodic network, as the mean of three axes. The search aims at the lowest way in any direction, so D is often that of one channel, which repeats from cell to cell. Rates are from harmonic transition-state theory with quantum modes and no thermal expansion, times Skodje and Truhlar's tunnelling factor for a parabolic barrier. A prefactor is one saddle's rate divided by exp(−barrier/kT), so it includes the zero-point energy, which the barrier leaves out. Every method's rate has r²SCAN's prefactor, in which any other mode within 15 cm⁻¹ of zero counts as 15. The modes are the whole cell's, at the search's settings. A site's share of the time includes its vibrations' free energy, and a rate from the lowest site counts only for that site's share. Only the sites and saddles that matter most were converged at 540 eV, and have their own hybrids and modes. The rest keep the search's energies, moved as those moved on average, though a hybrid can reorder them by a few tenths of an eV. A linear fit of ours, of the hybrids' energies to interatomic distances, then picked any further minima of charge +2 that a hybrid might put under the lowest, and up to three of those were converged too. One was passed over if it lay in another relaxed film, or if its own or a neighbour's undoing showed a gain in r²SCAN, or by that fit one of over half its depth in a hybrid. No value is the fit's. It also picked saddles to converge, where their assumed heights made a hybrid's way across seem too low or too high. A step's free energy is never taken as lower than that of either end. Where unconverged minima more than halved D in that way, the weightiest were converged too. A missed hop would make D too low, and a missed deeper site too high. A real film also has rarer and deeper sites than one cell, and other defects that trap, so fewer defects should move more slowly there. A formation energy has the Fermi level at the same method's conduction edge, with the atoms at rest, counts O from ½O₂ and H from ½H₂, and has Kumagai and Oba's correction for a charge's images, as the mean over the cell's converged structures at that charge. The level is the Fermi level at which the lowest forms that were found at the two charges tie, wherever they lie in the cell. It's counted from that edge, so one in the gap is negative. D is the vacancy's, as the net flow of O that it carries, and not a tracer's. D at the edge is for the Fermi level at the conduction edge, if the ionised vacancy freely becomes the cell's lowest neutral one, which is assumed not to move. That one's hops would raise it, and a lower neutral form would lower it. It leaves out the charge +1, and the change in vibrations between those two. In, Ga and Zn count as bonded to O within 2.65, 2.35 and 2.5 Å, and to H within 2.45, 2.2 and 2.25. A bond to O is broken or made if it passes that by 0.15 Å on both sides.", "film's_making": "The film is modelled by 7 cubic, periodic and stoichiometric cells of 168 atoms, with no surface and no hydrogen of their own. A learned potential cooled each from a melt, at 10 K/ps from 1,900 to 700 K, at no pressure. 1 more of this film's cells was dropped for beginning to crystallise. r²SCAN relaxed the cells to zero pressure, though a cube keeps a shear stress of about 1 GPa, and aged them: it put a vacancy (neutral, and +2) or a proton at each O, or a hydride beside each metal atom, relaxed, undid that and relaxed again, and kept any form that was over 0.04 eV lower with no O–O or metal–metal bond. A wider search can still find lower ones. A sputtered or ALD film isn't made so, and its structure may differ.", "known_errors": "An ionised vacancy's change fills much of so small a cell, so one cell's figures are rough. In six cells of different compositions, r²SCAN's search went on with more starts at every O, about 65% more hops and a longer anneal at 1,000 K. That found a lower way across in three, by 0.10 to 0.32 eV, and moved the barrier by 0.13 eV (root mean square; 9%) and D at 300 °C by 0.9 of a decade. In 12 cells the lowest site and the two weightiest saddles were converged again in a cell eight times as large, in r²SCAN at the lower cutoff and with no new search. The heights of 19 saddles moved by 0.27 eV (root mean square; 19% of the mean barrier), and by up to 0.8, while 5 didn't converge. None of those cells was of lowered density. A minimum that is nearer to several relaxed films than to the first takes the greatest of their gains, which may be too much. At the search's own sites every method takes r²SCAN's gain, which the lowest has in about a third of the cells. Some of a site's depth in a hybrid may be a gain of the film's that r²SCAN lacks. The remaining tests were of single hops in such films. At the full cutoff and with opposite finite differences, 12 hops' r²SCAN prefactors moved by 0.08 of a decade (root mean square; 20%), but the harmonic approximation itself wasn't tested. At the same structures, 31 r²SCAN barriers differed in VASP by 0.05 eV (root mean square; 6%). Against the RPA at the same structures, 36 barriers of defects with H were on average 12% lower in r²SCAN, and 7 to 8% in HSE06 and DD-PBE0, while HISS's scattered by 12%. For 24 of bare vacancies, the root mean square difference was 5% in HSE06 and DD-PBE0, 10% in r²SCAN and 14% in HISS.", "lab_check": "We found no measured barrier or rate that is known to be this defect's, so these values are unchecked. Models of films' anneals and transistors' drift that were built on like calculations have missed their tests against measurements.", "cell": {"name": "cell 1", "atoms": "In36 Ga12 Zn24 O96", "side_Å": 12.97, "film's_density_g/cm³": 6.19, "defects_per_cm³": "5e+20"}, "search": "706 relaxations and 621 tried hops gave 544 minima and 305 saddles that were kept. Of those, 3 sites and 11 tops were converged at 540 eV and kept, which in r²SCAN at 300 °C have 100% of the defect's time and 63% of the resistance. The main ones are given.", "lowest_sites": [{"site": "O 96 (InGaZn2)", "film's_change": {"furthest_move": "Zn by 1.71 Å", "move_over_0.5_Å": "3 Zn, 8 In, 14 O and 1 Ga", "bonds_broken": "11 In–O and 4 Zn–O", "bonds_made": "9 In–O and 6 Zn–O"}, "over_the_lowest_eV": {"r²SCAN": 0.0, "HSE06": 0.0, "DD-PBE0": 0.0, "HISS": 0.0, "HSE06, relaxed": 0.0}, "share_of_the_defect's_time_in_r²SCAN": {"100 °C": "69%", "400 °C": "61%"}, "notes": ["Here or in a minimum beside it the film itself has relaxed for good, for which 0.10 eV, from the search, was added to every method's energy."]}, {"site": "O 96 (InGaZn2)", "film's_change": {"furthest_move": "Zn by 1.72 Å", "move_over_0.5_Å": "3 Zn, 8 In, 14 O and 1 Ga", "bonds_broken": "10 In–O and 4 Zn–O", "bonds_made": "10 In–O and 6 Zn–O"}, "over_the_lowest_eV": {"r²SCAN": 0.03, "HSE06": 0.07, "DD-PBE0": 0.07, "HISS": 0.1, "HSE06, relaxed": 0.06}, "share_of_the_defect's_time_in_r²SCAN": {"100 °C": "31%", "400 °C": "38%"}, "notes": ["Here or in a minimum beside it the film itself has relaxed for good, for which 0.10 eV, from the search, was added to every method's energy."]}], "lowest_way_across_in_r²SCAN": {"steps": 15, "sites": "O 91 (In4), O 86 (In2Ga), O 124 (InGaZn2), O 165 (InZn3), O 111 (In2Zn), O 99 (In3Zn), O 91 (In4)"}, "limiting_steps": [{"step": "O moves into the vacancy", "top": "a saddle", "sites": ["In4", "In2Ga"], "O_moves_Å": 1.58, "film's_change": {"furthest_move": "O by 1.58 Å", "move_over_0.5_Å": "2 O", "bonds_broken": "1 Ga–O and 1 Zn–O", "bonds_made": "1 In–O and 2 Zn–O"}, "moving_O's_metals": "In at 1.99 Å (5 O), In at 2.00 Å (4 O)", "atoms_within_3.5_Å_of_the_moving_O_xyz": "O 0.00 0.00 0.00; In -1.07 -0.14 -1.67; In -0.72 0.12 1.86; Ga 1.59 -2.19 0.37; Zn 0.90 2.61 0.15; O 1.81 -1.08 1.80; O 0.81 1.52 2.22; Zn 2.26 0.45 -1.65; O 2.53 1.45 0.05; O 0.66 0.45 -2.81; Ga 2.41 0.65 1.76; O 2.44 -1.49 -1.09; O -0.06 -3.17 0.13; O -1.87 1.81 -1.90; O -0.91 -1.74 2.64; O -0.66 -1.99 -2.76", "imaginary_wavenumber_cm⁻¹": 131, "over_the_lowest_site_eV": {"r²SCAN": 1.39, "HSE06": 1.34, "HISS": 1.33, "HSE06, relaxed": 1.32}, "prefactor_from_r²SCAN's_lowest_site_THz": {"100 °C": 28.0, "200 °C": 34.0, "300 °C": 38.0, "400 °C": 40.0}, "share_of_the_network's_resistance_in_r²SCAN": {"100 °C": "9%", "400 °C": "18%"}}, {"step": "O moves into the vacancy", "top": "a saddle", "sites": ["In2Ga", "In4"], "O_moves_Å": 1.59, "film's_change": {"furthest_move": "O by 1.59 Å", "move_over_0.5_Å": "3 O", "bonds_broken": "1 In–O and 1 Zn–O", "bonds_made": "1 In–O, 1 Ga–O and 1 Zn–O"}, "moving_O's_metals": "In at 1.98 Å (5 O), In at 2.00 Å (4 O)", "atoms_within_3.5_Å_of_the_moving_O_xyz": "O 0.00 0.00 0.00; In -1.10 -0.09 -1.65; In -0.67 0.15 1.88; Ga 1.60 -2.17 0.39; O 1.79 -1.03 1.82; Zn 2.18 0.49 -1.65; Zn 0.92 2.71 0.16; O 2.47 1.49 0.06; O 0.81 1.55 2.32; O 0.56 0.53 -2.84; O 2.43 -1.45 -1.09; Ga 2.39 0.70 1.77; O -0.04 -3.16 0.18; O -1.91 1.86 -1.93; O -0.99 -1.69 2.65; O -0.65 -1.97 -2.73", "imaginary_wavenumber_cm⁻¹": 119, "over_the_lowest_site_eV": {"r²SCAN": 1.53, "HSE06": 1.55, "HISS": 1.65, "HSE06, relaxed": 1.54}, "prefactor_from_r²SCAN's_lowest_site_THz": {"100 °C": 20.0, "200 °C": 22.0, "300 °C": 23.0, "400 °C": 24.0}, "share_of_the_network's_resistance_in_r²SCAN": {"100 °C": "9%", "400 °C": "15%"}}, {"step": "O moves into the vacancy", "top": "a saddle", "sites": ["In4", "In3Zn"], "O_moves_Å": 1.66, "film's_change": {"furthest_move": "O by 1.66 Å", "move_over_0.5_Å": "5 O and 1 In", "bonds_broken": "2 In–O and 1 Zn–O", "bonds_made": "4 In–O and 1 Ga–O"}, "moving_O's_metals": "Zn at 1.84 Å (3 O), In at 2.10 Å (5 O), In at 2.52 Å (5 O)", "atoms_within_3.5_Å_of_the_moving_O_xyz": "O 0.00 0.00 0.00; Zn 1.39 -0.46 -1.12; In -0.80 1.85 0.59; In 0.65 -0.28 2.42; O -1.28 0.59 2.36; In -1.78 0.37 -2.09; O 1.26 -2.05 1.40; O -1.00 2.30 -1.53; O -2.95 0.45 -0.22; In -0.40 -3.07 0.69; Zn -2.79 -0.55 1.45; O 0.86 2.80 1.34; O 1.44 0.35 -2.87; O -1.06 -1.37 -2.88; O -1.91 -2.23 1.71", "over_the_lowest_site_eV": {"r²SCAN": 1.52, "HSE06": 1.4, "HISS": 1.32, "HSE06, relaxed": 1.39}, "share_of_the_network's_resistance_in_r²SCAN": {"100 °C": "13%", "400 °C": "14%"}}, {"step": "O moves into the vacancy", "top": "a saddle", "sites": ["In3Zn", "In4"], "O_moves_Å": 1.83, "film's_change": {"furthest_move": "O by 1.83 Å", "move_over_0.5_Å": "4 O", "bonds_broken": "3 In–O", "bonds_made": "3 In–O and 1 Zn–O"}, "moving_O's_metals": "Zn at 1.86 Å (4 O), In at 2.07 Å (5 O), In at 2.55 Å (6 O), In at 2.61 Å (5 O)", "atoms_within_3.5_Å_of_the_moving_O_xyz": "O 0.00 0.00 0.00; Zn 1.25 -0.70 -1.18; In -0.72 1.82 0.67; In -1.67 0.27 -1.90; In 0.72 -0.38 2.49; O -1.15 0.54 2.42; O 1.25 -2.07 1.39; O -0.95 2.24 -1.50; O -0.57 -1.37 -2.44; O -2.92 0.41 -0.06; O 0.96 2.73 1.42; O 1.58 0.37 -2.79; Zn -2.74 -0.54 1.64; In -0.43 -3.16 0.79; O -1.85 -2.26 1.87", "imaginary_wavenumber_cm⁻¹": 125, "over_the_lowest_site_eV": {"r²SCAN": 1.42, "HSE06": 1.21, "HISS": 1.0, "HSE06, relaxed": 1.22}, "prefactor_from_r²SCAN's_lowest_site_THz": {"100 °C": 0.71, "200 °C": 1.0, "300 °C": 1.2, "400 °C": 1.4}, "share_of_the_network's_resistance_in_r²SCAN": {"100 °C": "6%", "400 °C": "3%"}, "sets_the_barrier_in": ["r²SCAN"]}, {"step": "the film rearranges about the defect", "top": "a saddle", "sites": ["In2Ga", "InGaZn2"], "O_moves_Å": 1.14, "film's_change": {"furthest_move": "O by 1.14 Å", "move_over_0.5_Å": "2 O", "bonds_broken": "1 In–O and 1 Zn–O", "bonds_made": "1 In–O and 2 Zn–O"}, "moving_O's_metals": "Ga at 1.86 Å (4 O), Zn at 1.99 Å (5 O), In at 2.16 Å (5 O)", "atoms_within_3.5_Å_of_the_moving_O_xyz": "O 0.00 0.00 0.00; Ga 1.79 0.42 0.29; Zn -1.00 -0.65 -1.60; In -1.67 -0.36 1.32; Zn 0.90 -2.44 -0.09; O 2.28 -1.31 0.72; O -2.56 -1.04 -0.45; O -0.39 0.78 -2.79; O -0.78 0.95 2.66; O 1.91 1.63 1.69; In -0.83 2.54 -1.62; O 2.71 1.18 -1.11; O -0.33 -2.57 -1.89; In -0.39 2.77 1.90; O -2.97 1.38 1.19", "imaginary_wavenumber_cm⁻¹": 95, "over_the_lowest_site_eV": {"r²SCAN": 1.33, "HSE06": 1.34, "HISS": 1.44, "HSE06, relaxed": 1.35}, "prefactor_from_r²SCAN's_lowest_site_THz": {"100 °C": 110.0, "200 °C": 120.0, "300 °C": 120.0, "400 °C": 120.0}, "share_of_the_network's_resistance_in_r²SCAN": {"100 °C": "0%", "400 °C": "3%"}, "sets_the_barrier_in": ["HSE06", "DD-PBE0", "HISS", "HSE06, relaxed"], "notes": ["Here or in a minimum beside it the film itself has relaxed for good, for which 0.10 eV, from the search, was added to every method's energy."]}], "long-range_barrier_eV": {"r²SCAN": 1.42, "HSE06": 1.34, "DD-PBE0": 1.35, "HISS": 1.45, "HSE06, relaxed": 1.35}, "its_range_across_methods": {"eV": 0.11, "percent_of_their_mean": 8}, "that_barrier_plus_the_lowest_site's_formation_energy_eV": {"r²SCAN": 2.37, "HSE06": 2.46, "DD-PBE0": 3.17, "HISS": 3.53, "HSE06, relaxed": 2.52}, "plainly_relaxed_vacancies_over_the_lowest_site_in_r²SCAN_eV": {"least": 0.43, "median": 1.88}, "level_(+2/0)_between_the_lowest_forms,_from_the_conduction_edge_eV": {"r²SCAN": 0.87, "HSE06": 0.66, "DD-PBE0": 0.33, "HISS": 0.34, "HSE06, relaxed": 0.63}, "diffusivity": {"100 °C": {"log10_of_D_in_cm²/s": {"r²SCAN": -20.7, "HSE06": -19.2, "DD-PBE0": -19.3, "HISS": -19.6, "HSE06, relaxed": -19.2}, "range_in_decades": 1.5, "log10_of_D_at_the_edge": "the same"}, "200 °C": {"log10_of_D_in_cm²/s": {"r²SCAN": -16.4, "HSE06": -15.4, "DD-PBE0": -15.4, "HISS": -15.5, "HSE06, relaxed": -15.4}, "range_in_decades": 1.0, "log10_of_D_at_the_edge": "the same"}, "300 °C": {"log10_of_D_in_cm²/s": {"r²SCAN": -13.7, "HSE06": -12.9, "DD-PBE0": -13.0, "HISS": -12.9, "HSE06, relaxed": -12.9}, "range_in_decades": 0.8, "log10_of_D_at_the_edge": "the same"}, "400 °C": {"log10_of_D_in_cm²/s": {"r²SCAN": -11.7, "HSE06": -11.2, "DD-PBE0": -11.2, "HISS": -11.1, "HSE06, relaxed": -11.1}, "range_in_decades": 0.7, "log10_of_D_at_the_edge": "the same"}}, "Arrhenius_fit_of_D": {"activation_energy_eV": {"r²SCAN": 1.49, "HSE06": 1.34, "DD-PBE0": 1.34, "HISS": 1.42, "HSE06, relaxed": 1.33}, "log10_of_D0_in_cm²/s": {"r²SCAN": -0.6, "HSE06": -1.2, "DD-PBE0": -1.2, "HISS": -0.4, "HSE06, relaxed": -1.2}}, "notes": ["The defect was undone at 41 minima of charge +2, and gains of up to 0.21 eV were added back at 50 of all 544. Without that, r²SCAN's barrier in the search would be 1.54 eV and not 1.44.", "At 1 of these sites and saddles the modes failed, or didn't suit a minimum or a saddle, so the others' stand in.", "In r²SCAN the level rests on a shallow neutral vacancy, whose electrons the band would probably take in a larger cell."], "run_times": ["rough r²SCAN relaxations of a search, in our DFT code, 133 runs (168 atoms): 8 to 41 s each on one H200.", "rough r²SCAN searches for saddles, from guesses or nudged elastic bands, with their descents, in our DFT code, 171 runs (167 atoms): 31 to 152 s each on one H200.", "rough r²SCAN searches for saddles, from guesses or nudged elastic bands, with their descents, in our DFT code, 37 runs (167 atoms): 34 to 137 s each on one H100.", "rough r²SCAN relaxations of a search, in our DFT code, 25 runs (168 atoms): 10 to 33 s each on one H100.", "r²SCAN relaxation and single point, in our DFT code, 3 runs (167 atoms): 12 to 14 s each on one H200.", "single points in HSE06, DD-PBE0, HISS, with the search for lower states, in our DFT code, 13 runs (167 atoms): 38 to 54 s each on one H200.", "HSE06 relaxation and single point, in our DFT code, 3 runs (167 atoms): 22 to 29 s each on one H200.", "the whole cell's rough r²SCAN force constants, by finite differences, in our DFT code, 13 runs (167 atoms): 117 to 165 s each on one H200.", "r²SCAN saddle search and single point, in our DFT code, 2 runs (167 atoms): 17 to 19 s each on one H100.", "HSE06 saddle search and single point, in our DFT code, 11 runs (167 atoms): 29 to 86 s each on one H200.", "r²SCAN saddle search and single point, in our DFT code, 9 runs (167 atoms): 13 to 18 s each on one H200.", "the whole cell's rough r²SCAN force constants, by finite differences, in our DFT code (167 atoms): 147 s on one H100.", "single points in HSE06, DD-PBE0, HISS, with the search for lower states, in our DFT code (167 atoms): 57 s on one H100.", "the molecule O₂ in each method, in our DFT code (2 atoms): 46 s on one H200."]}